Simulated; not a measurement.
{"material": "Pm-3m YPd₃(111) on P6₃/mmc InGaO₃(0001)", "family": "metals on semiconductors and insulators", "design": {"substrate": "InGaO3", "film": "YPd3", "fit": 1}, "method": "One abrupt interface between two stoichiometric slabs in vacuum, at 0 K, with the film strained to the substrate. Indices are on the axes of each space group's standard setting. Each crystal was relaxed beforehand in r²SCAN+rVV10 in VASP. The learned potential PET-MAD ranked its faces and endings, and with D3 chose the arrangement, and but for magnetic metals and some other magnets set the film's thinning and inner displacements and each slab's far face, which DFT holds as they are. r²SCAN+rVV10 in our DFT code (PAW, 480 eV, dipole correction) relaxed up to 6 Å on each side of the interface, and the same atoms of each slab alone, for up to three pairs of endings. The values are those of the pair with the highest work of separation less the cost of its two cuts, which is the potential's less what the bare slabs gain in DFT. Band edges are those of the unstrained bulk crystals in HSE06, plus any spin–orbit shift from r²SCAN in VASP, lined up by the atoms' potentials in each slab's middle, and followed to the interface along any field there.", "check_against_measurements": {"summary": "The barriers were compared with published measurements on 249 pairs, whatever face was measured and with a pair's two barriers related by its measured gap, and were 0.45 eV off for electrons and 0.53 for holes (root mean square), with the largest misses on wide gaps. Their differences between two substrates under one metal beat predicting none, though for electrons only narrowly without the gaps of over 5 eV, but those between two metals on one substrate didn't: they were 0.44 eV off against 0.38, though 70% of those measured at 0.2 eV or more had the right sign. The works were compared with those of 62 pairs, mostly from liquid drops on ceramics or glass and then raised by 28% (the median by which the solid metals' calculated surface energies exceed their liquids' measured surface tensions), and were 0.76 J/m² too high on average, most of all on nitrides, SiC and diamond, and their differences were worse than predicting none (1.04 against 0.54 J/m²). The dipole is unchecked. Where two metals' barriers were calculated to differ by 0.65 eV or more, the measured difference was typically a third of that, so a ranking of metals is the calculation's, and may not hold in real contacts. The 25 electron barriers that were calculated at 0.6 eV or less, with 1.5 eV or more for holes, were 0.5 eV too low on average. About a fifth of the library was added after this comparison: most of its magnets, ordered alloys and semimetals, every crystal of over 24 atoms, and those with Pr, Nd or a noble gas. Eleven electron barriers with those metals, seven of them Cr's, were then 0.77 eV off, or 0.43 without Cr on BN, which was 2.2 eV too low. Three more were stopped unfinished.", "properties": {"electron barrier": {"bar": "missed, with an error in a change of substrate of 0.63 eV, against a bar of 0.40 and 1.31 for predicting no change", "least_change_taken_as_resolved": "0.65 eV"}, "hole barrier": {"bar": "missed, with an error in a change of substrate of 0.80 eV, against a bar of 0.40 and 1.71 for predicting no change", "least_change_taken_as_resolved": "0.8 eV"}}, "failed": {"a barrier's change between two metals on one substrate": "an error of 0.44 eV, against a bar of 0.40 and 0.38 for predicting no change", "work of separation": "an error in a change of 1.04 J/m², against a bar of 0.45 and 0.54 for predicting no change"}}, "known_limit": "Against measurements of liquid metals on crystals with a gap, this method's works of separation did worse than predicting no change. They are those of ideal, clean faces, and can be many times the measured ones, above all on diamond, SiC and nitrides.", "warnings": ["Nothing tests how far the two crystals would react in time, or whether this interface could be grown. Other faces, endings or oxygen contents can give very different values."], "caution": "Some of these results are doubtful; see the notes after them.", "substrate": {"formula": "InGaO3", "space_group": "P6_3/mmc", "lattice_lengths_A": [3.322, 3.322, 12.027], "face": "(0001)", "cells_in_the_ending": 2, "outer_planes_before_relaxing": "GaO, O₂ at 2.0 Å", "on_the_relaxed_bare_face": "each element's outermost atom lies at a depth of 0.0 Å for O, 0.7 Å for Ga and 3.5 Å for In", "hse06_gap_eV": 3.3, "r2scan_rvv10_gap_without_spin_orbit_coupling_eV": 2.19, "spin_orbit_coupling_included": true, "bare_ionisation_energy_eV": 8.01, "bare_electron_affinity_eV": 4.71}, "film": {"formula": "YPd3", "space_group": "Pm-3m", "lattice_lengths_A": [4.083, 4.083, 4.083], "face": "(111)", "cells_in_the_ending": 1, "outer_planes_before_relaxing": "YPd₃, YPd₃ at 2.4 Å", "on_the_relaxed_bare_face": "each element's outermost atom lies at a depth of 0.0 Å for Y and 0.1 Å for Pd", "note": "The lattice lengths are the unstrained crystal's, and the bare levels the strained film's.", "bare_work_function_eV": 4.15}, "fit": "2 cells of YPd₃(111) on 6 of InGaO₃(0001), with [10-1] along [01-10], in 57.3 Å² and 130 atoms; the film is strained by −0.4% and −0.4% in the plane and +0.4% along its normal", "values": {"electron_barrier_eV": -0.12, "hole_barrier_eV": 3.41, "work_of_separation_J_per_m2": 1.99, "shortest_distance_across_A": 2.12, "interface_dipole_eV": -0.44}, "standard_errors": {"electron_barrier_eV": 0.2, "hole_barrier_eV": 0.2, "interface_dipole_eV": 0.2}, "definitions": {"electron_barrier_eV": "The substrate's conduction edge less the Fermi level.", "hole_barrier_eV": "The Fermi level less the substrate's valence edge.", "work_of_separation_J_per_m2": "The energy to part the interface into two relaxed slabs, with the film still strained.", "shortest_distance_across_A": "The shortest distance between an atom of the substrate and one of the film.", "interface_dipole_eV": "How far joining raises the film's levels against the substrate's, from where a common vacuum level puts them.", "standard_errors": "Rough allowances for tied endings, a field in a slab, charge in r²SCAN's bands or a semimetal's gap on the k-mesh. They aren't statistical, and leave out the method's own error."}, "search": ["the learned potential PET-MAD, with D3's dispersion, relaxed 32 placings, and has a work of separation of 2.08 J/m² for this one", "InGaO₃(0001) is made neutral by a partly filled outer plane, and ends, before relaxing and in 2 cells of its face, in GaO, O₂ at 2.0 Å", "YPd₃ ends, before relaxing and in one cell of its face, in YPd₃, YPd₃ at 2.4 Å"], "other_endings": [], "bonding": "shortest distance across 2.12 Å (Y–O, the film's atom first); contacts within 1.17 times their covalent radii and 0.7 Å of both atoms' shortest: Y–O 7.0 per nm² at 2.12–2.32 Å, Pd–O 3.5 per nm² at 2.30–2.31 Å, Pd–Ga 12.2 per nm² at 2.43–3.03 Å", "structure": {"cell_A": [[-4.982, -2.877, 0.0], [4.982, -8.63, 0.0], [0.0, 0.0, 43.2]], "symbols": "Ga O O O In In O O Ga O Ga O O O In In O O Ga O Ga O O O In In O O O Ga Ga O O O In In O O Ga O Ga O O O In In O O Ga O Ga O O O In In O O O Ga Ga O O O In In O O Ga O Ga O O O In In O O Ga O Ga O O O In In O O O Ga Y Pd Pd Pd Y Pd Pd Pd Y Pd Pd Pd Y Pd Pd Pd Y Pd Pd Pd Y Pd Pd Pd Y Pd Pd Pd Y Pd Pd Pd Y Pd Pd Pd Y Pd Pd Pd", "substrate_atoms": 90, "positions_from_the_learned_potential_A": [[0.37, -7.46, 7.35], [-0.4, -5.99, 6.65], [1.62, -4.82, 9.21], [0.04, -7.65, 9.13], [3.28, -5.78, 10.17], [0.03, -5.73, 10.32], [-0.01, -3.84, 11.33], [-1.65, -6.7, 11.26], [-0.0, -3.84, 13.25], [-1.66, -8.63, 13.25], [-1.66, -6.71, 13.25], [-0.0, -5.75, 13.25], [-0.0, -3.84, 15.2], [-1.66, -6.71, 15.2], [-1.66, -8.63, 16.26], [-0.0, -5.75, 16.26], [1.66, -4.79, 17.31], [-0.0, -7.67, 17.31], [1.66, -4.79, 19.26], [-1.66, -8.63, 19.26], [-0.0, -7.67, 19.26], [-0.0, -5.75, 19.26], [1.7, -4.87, 21.29], [-0.03, -7.69, 21.3], [-1.65, -8.63, 22.55], [0.03, -5.74, 22.28], [-0.01, -3.59, 23.36], [-1.68, -6.54, 23.31], [-1.56, -8.51, 25.01], [-1.72, -6.5, 25.17], [-1.29, -4.58, 7.35], [-2.06, -3.11, 6.65], [-0.04, -1.94, 9.21], [-1.62, -4.77, 9.13], [1.62, -2.9, 10.17], [-1.63, -2.86, 10.32], [3.31, -9.59, 11.33], [-3.31, -3.83, 11.26], [-1.66, -0.96, 13.25], [1.66, -2.88, 13.25], [-3.32, -3.84, 13.25], [-1.66, -2.88, 13.25], [-1.66, -0.96, 15.2], [-3.32, -3.84, 15.2], [1.66, -2.88, 16.26], [-1.66, -2.88, 16.26], [-0.0, -1.92, 17.31], [-1.66, -4.79, 17.31], [-0.0, -1.92, 19.26], [1.66, -2.88, 19.26], [-1.66, -4.79, 19.26], [-1.66, -2.88, 19.26], [-0.05, -1.93, 21.13], [-1.6, -4.79, 21.2], [1.65, -2.89, 22.05], [-1.72, -2.91, 22.23], [-1.44, -1.12, 23.4], [-3.47, -3.94, 23.2], [-3.43, -5.55, 25.46], [0.15, -1.85, 24.39], [-2.95, -1.71, 7.35], [1.26, -8.86, 6.65], [3.28, -7.69, 9.21], [1.7, -10.52, 9.13], [4.94, -8.65, 10.17], [1.69, -8.61, 10.32], [1.65, -6.72, 11.33], [0.01, -9.58, 11.26], [1.66, -6.71, 13.25], [0.0, 0.0, 13.25], [-0.0, -9.59, 13.25], [1.66, -8.63, 13.25], [1.66, -6.71, 15.2], [-0.0, -9.59, 15.2], [0.0, 0.0, 16.26], [1.66, -8.63, 16.26], [3.32, -7.67, 17.31], [1.66, -10.55, 17.31], [3.32, -7.67, 19.26], [0.0, 0.0, 19.26], [1.66, -10.55, 19.26], [1.66, -8.63, 19.26], [3.29, -7.61, 21.31], [1.68, -10.5, 21.22], [4.97, -8.63, 22.09], [1.68, -8.62, 22.3], [1.53, -6.8, 23.54], [0.14, -9.68, 23.37], [-4.72, -3.08, 25.44], [0.15, -9.74, 25.25], [0.12, -3.84, 36.55], [2.6, -5.28, 36.43], [-2.38, -5.28, 36.43], [0.11, -6.72, 36.43], [1.77, -6.72, 34.12], [-0.71, -5.27, 34.14], [-0.71, -8.17, 34.14], [1.76, -3.84, 34.14], [-1.55, -6.72, 31.78], [0.94, -2.41, 31.78], [0.94, -5.28, 31.78], [-1.55, -3.84, 31.78], [0.09, -3.84, 29.5], [2.56, -5.33, 29.44], [-2.36, -5.27, 29.43], [0.15, -6.72, 29.41], [1.73, -6.7, 25.84], [-0.62, -5.4, 27.07], [-0.71, -8.13, 27.2], [1.75, -4.0, 27.28], [0.12, -9.59, 36.55], [-2.38, -2.4, 36.43], [2.6, -8.15, 36.43], [0.11, -0.96, 36.43], [-3.21, -3.84, 34.12], [4.27, -8.14, 34.14], [-0.71, -2.42, 34.14], [1.76, -9.59, 34.14], [-1.55, -0.97, 31.78], [0.94, -8.16, 31.78], [-4.04, -2.41, 31.78], [3.44, -6.72, 31.78], [0.12, -9.61, 29.45], [-2.39, -2.39, 29.41], [2.58, -8.1, 29.42], [0.16, -0.98, 29.45], [-3.16, -3.83, 26.86], [4.09, -8.24, 27.24], [-0.76, -2.45, 27.16], [1.76, -9.48, 27.1]], "relaxed_positions_A": [[0.37, -7.46, 7.35], [-0.4, -5.99, 6.65], [1.62, -4.82, 9.21], [0.04, -7.65, 9.13], [3.28, -5.78, 10.17], [0.03, -5.73, 10.32], [-0.01, -3.84, 11.33], [-1.65, -6.7, 11.26], [0.0, -3.84, 13.25], [-1.66, -8.63, 13.25], [-1.66, -6.71, 13.25], [0.0, -5.75, 13.25], [0.0, -3.84, 15.2], [-1.66, -6.71, 15.2], [-1.66, -8.63, 16.26], [0.0, -5.75, 16.26], [1.66, -4.79, 17.31], [0.0, -7.67, 17.31], [1.66, -4.79, 19.26], [-1.66, -8.63, 19.26], [0.0, -7.67, 19.26], [0.0, -5.75, 19.26], [1.71, -4.87, 21.28], [-0.04, -7.7, 21.29], [-1.66, -8.6, 22.64], [0.05, -5.73, 22.28], [0.02, -3.59, 23.33], [-1.66, -6.44, 23.27], [-1.81, -8.34, 24.95], [-1.75, -6.44, 25.16], [-1.29, -4.58, 7.35], [-2.06, -3.11, 6.65], [-0.04, -1.94, 9.21], [-1.62, -4.77, 9.13], [1.62, -2.9, 10.17], [-1.63, -2.86, 10.32], [3.31, -9.59, 11.33], [-3.31, -3.83, 11.26], [-1.66, -0.96, 13.25], [1.66, -2.88, 13.25], [-3.32, -3.84, 13.25], [-1.66, -2.88, 13.25], [-1.66, -0.96, 15.2], [-3.32, -3.84, 15.2], [1.66, -2.88, 16.26], [-1.66, -2.88, 16.26], [0.0, -1.92, 17.31], [-1.66, -4.79, 17.31], [0.0, -1.92, 19.26], [1.66, -2.88, 19.26], [-1.66, -4.79, 19.26], [-1.66, -2.88, 19.26], [-0.06, -1.92, 21.12], [-1.59, -4.77, 21.17], [1.66, -2.88, 22.02], [-1.72, -2.91, 22.25], [-1.43, -1.12, 23.41], [-3.46, -3.93, 23.16], [-3.43, -5.55, 25.48], [0.19, -1.88, 24.39], [-2.95, -1.71, 7.35], [1.26, -8.86, 6.65], [3.28, -7.69, 9.21], [1.7, -10.52, 9.13], [4.94, -8.65, 10.17], [1.69, -8.61, 10.32], [1.65, -6.72, 11.33], [0.01, -9.58, 11.26], [1.66, -6.71, 13.25], [0.0, 0.0, 13.25], [0.0, -9.59, 13.25], [1.66, -8.63, 13.25], [1.66, -6.71, 15.2], [0.0, -9.59, 15.2], [0.0, 0.0, 16.26], [1.66, -8.63, 16.26], [3.32, -7.67, 17.31], [1.66, -10.55, 17.31], [3.32, -7.67, 19.26], [0.0, 0.0, 19.26], [1.66, -10.55, 19.26], [1.66, -8.63, 19.26], [3.28, -7.6, 21.3], [1.67, -10.49, 21.21], [4.96, -8.62, 22.11], [1.67, -8.62, 22.3], [1.52, -6.85, 23.52], [0.11, -9.69, 23.43], [-4.62, -3.17, 25.44], [0.31, -9.89, 25.3], [0.12, -3.88, 36.59], [2.61, -5.32, 36.47], [-2.37, -5.32, 36.47], [0.12, -6.76, 36.47], [1.78, -6.76, 34.16], [-0.71, -5.31, 34.18], [-0.71, -8.21, 34.18], [1.77, -3.88, 34.18], [-1.54, -6.76, 31.82], [0.95, -2.45, 31.82], [0.95, -5.32, 31.82], [-1.54, -3.89, 31.82], [0.11, -3.89, 29.53], [2.59, -5.36, 29.45], [-2.35, -5.31, 29.47], [0.16, -6.76, 29.41], [1.73, -6.74, 25.83], [-0.59, -5.48, 27.08], [-0.68, -8.25, 27.09], [1.75, -4.04, 27.31], [0.12, -9.63, 36.59], [-2.37, -2.45, 36.47], [2.61, -8.2, 36.47], [0.12, -1.01, 36.47], [-3.2, -3.88, 34.16], [4.28, -8.19, 34.18], [-0.71, -2.46, 34.18], [1.77, -9.64, 34.18], [-1.54, -1.01, 31.82], [0.95, -8.2, 31.82], [-4.03, -2.45, 31.82], [3.44, -6.76, 31.82], [0.11, -9.61, 29.48], [-2.39, -2.44, 29.46], [2.58, -8.13, 29.48], [0.14, -1.02, 29.47], [-3.18, -3.91, 26.96], [4.1, -8.22, 27.25], [-0.77, -2.51, 27.19], [1.83, -9.53, 27.17]], "largest_force_eV_per_A": 0.013}, "notes_on_the_results": {"warnings": ["InGaO₃'s bare levels, and so the dipole, are those of its partly filled plane, and may be far from a real surface's. So may the line-up, where the crystals hardly bond.", "The Fermi level has reached r²SCAN's own conduction band, whose carriers hold it back, so the barriers are less sure. The edges are read just behind the relaxed atoms.", "A negative barrier's size isn't reliable, since the edges were corrected after the charge had settled, and the k-mesh misses the band's extremum. It means that there is little or no barrier, and that the other is about the gap.", "The joined cell has rearranged, moving an atom of Ga in InGaO₃ by 1.9 Å and an atom of Y in YPd₃ by 1.3 Å, and another search could end elsewhere.", "The crystals have begun to react or mix, and the values include that. These atoms have lost at least half of their shortest bonds to their own crystal, and are bonded to the other: 1 O of InGaO₃ (from Ga to Y)."]}, "run_times": ["structure search with the learned potential PET-MAD and D3 (130 atoms): 456 s on 16 vCPUs (AMD EPYC).", "r²SCAN+rVV10 potentials and edges of a bulk crystal in our DFT code (10 atoms): 6 s on 16 vCPUs (AMD EPYC).", "HSE06 band edges of a bulk crystal in our DFT code (10 atoms): 8 s on 16 vCPUs (AMD EPYC).", "r²SCAN+rVV10 relaxation of a slab in our DFT code, 3 runs (40 to 130 atoms): 47 to 362 s each on 16 vCPUs (Intel Xeon).", "r²SCAN+rVV10 single point of a slab in our DFT code, 3 runs (40 to 130 atoms): 50 to 529 s each on 16 vCPUs (AMD EPYC, Intel Xeon)."]}